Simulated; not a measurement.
{"formula": "Ta2O2(SO4)3", "space_group": "Pna2_1", "property": "Bader charges", "method": {"name": "r²SCAN, with Bader's analysis of the density", "program": "our DFT code", "known_error": "In our tests on over 100 crystals, our DFT code's and VASP's mean charges of an element differed by 0.01 e in the median, and by about 0.3 e at most, in perchlorates, where our DFT code's match a calculation with all the electrons."}, "notes": ["Sites are numbered by element in the order of the structure's list, and are given only where an element's atoms differ by 0.05 e or more.", "A Bader charge is not an oxidation state: in a salt it's usually smaller, and in an alloy it also counts how the atoms share the space.", "Our own script averages the atoms' charges, and gives any maximum of the density on a bond between two like atoms of a non-metal or metalloid to those atoms.", "The values leave out spin–orbit coupling.", "The remaining notes are on the crystal's structure and ground state.", "In a wide-gap oxide of Ti, V, Nb, Ta, Mo or W, the gap in r²SCAN is typically 0 to 15% below the measured edge of absorption, by our tests."], "values": {"mean_charges_e": {"Ta": 2.97, "S": 4.13, "O": -1.31}, "charges_of_unlike_sites_e": {"S1": 4.19, "S2": 4.08, "S3": 4.14, "O1": -1.38, "O2": -1.39, "O3": -1.34, "O4": -1.43, "O5": -0.9, "O6": -1.41, "O7": -0.88, "O8": -1.37, "O9": -1.38, "O10": -1.39, "O11": -1.4, "O12": -1.36, "O13": -1.36, "O14": -1.35}, "mean_basin_volumes_Å3": {"Ta": 9.9, "S": 3.4, "O": 15.9}}, "structure": {"cell": {"a": 9.911, "b": 11.848, "c": 8.634}, "sites": [["Ta", "4a", 0.0642, 0.1243, 0], ["Ta", "4a", 0.1193, 0.6202, 0.0496], ["S", "4a", 0.0539, 0.1397, 0.4344], ["S", "4a", 0.1673, 0.497, 0.6573], ["S", "4a", 0.2408, 0.3556, 0.1109], ["O", "4a", 0.007, 0.0381, 0.5191], ["O", "4a", 0.0394, 0.7664, 0.9705], ["O", "4a", 0.0532, 0.4624, 0.5474], ["O", "4a", 0.057, 0.1182, 0.2702], ["O", "4a", 0.0697, 0.1303, 0.8033], ["O", "4a", 0.113, 0.5752, 0.7722], ["O", "4a", 0.1224, 0.6486, 0.2424], ["O", "4a", 0.1282, 0.8212, 0.5386], ["O", "4a", 0.1354, 0.2814, 0.0412], ["O", "4a", 0.1875, 0.1733, 0.4938], ["O", "4a", 0.2124, 0.4696, 0.0463], ["O", "4a", 0.237, 0.4006, 0.7143], ["O", "4a", 0.2418, 0.3525, 0.2752], ["O", "4a", 0.2458, 0.0642, 0.0452]], "relaxed_in": "r²SCAN", "starting_structure": "a guess, made by putting other elements into another crystal's structure, and relaxing or resizing it with learned potentials"}, "ground_state": {"method": "r²SCAN", "program": "our DFT code", "energy_above_hull_meV_per_atom": 0, "magnetic_order": "none"}, "run_times": {"this_property": ["Our DFT code, r²SCAN single point with Bader charges (76 atoms, 54 k-points): 1.9 min on 16 vCPUs (Intel Xeon)."]}}